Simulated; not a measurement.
{"material": "I4/mmm NbPd₃(112) on Pbcn BiVO₄(010)", "family": "metals on semiconductors and insulators", "design": {"substrate": "BiVO4 Pbcn", "film": "NbPd3", "fit": 1}, "method": "One abrupt interface between two stoichiometric slabs in vacuum, at 0 K, with the film strained to the substrate. Indices are on the axes of each space group's standard setting. Each crystal was relaxed beforehand in r²SCAN+rVV10 in VASP. The learned potential PET-MAD ranked its faces and endings, and with D3 chose the arrangement, and but for magnetic metals and some other magnets set the film's thinning and inner displacements and each slab's far face, which DFT holds as they are. r²SCAN+rVV10 in our DFT code (PAW, 480 eV, dipole correction) relaxed up to 6 Å on each side of the interface, and the same atoms of each slab alone, for up to three pairs of endings. The values are those of the pair with the highest work of separation less the cost of its two cuts, which is the potential's less what the bare slabs gain in DFT. Band edges are those of the unstrained bulk crystals in HSE06, plus any spin–orbit shift, lined up by the atoms' potentials in each slab's middle, and followed to the interface along any field there. The spin–orbit shifts of BiVO₄ are HSE06's own, on that build. They're how far the whole zone's edges move, against the mean potential, when the coupling is turned on.", "check_against_measurements": {"summary": "The barriers were compared with published measurements on 249 pairs, whatever face was measured and with a pair's two barriers related by its measured gap, and were 0.45 eV off for electrons and 0.53 for holes (root mean square), with the largest misses on wide gaps. Their differences between two substrates under one metal beat predicting none, though for electrons only narrowly without the gaps of over 5 eV, but those between two metals on one substrate didn't: they were 0.44 eV off against 0.38, though 70% of those measured at 0.2 eV or more had the right sign. The works were compared with those of 62 pairs, mostly from liquid drops on ceramics or glass and then raised by 28% (the median by which the solid metals' calculated surface energies exceed their liquids' measured surface tensions), and were 0.76 J/m² too high on average, most of all on nitrides, SiC and diamond, and their differences were worse than predicting none (1.04 against 0.54 J/m²). The dipole is unchecked. Where two metals' barriers were calculated to differ by 0.65 eV or more, the measured difference was typically a third of that, so a ranking of metals is the calculation's, and may not hold in real contacts. The 25 electron barriers that were calculated at 0.6 eV or less, with 1.5 eV or more for holes, were 0.5 eV too low on average. About a fifth of the library was added after this comparison: most of its magnets, ordered alloys and semimetals, every crystal of over 24 atoms, and those with Pr, Nd or a noble gas. Eleven electron barriers with those metals, seven of them Cr's, were then 0.77 eV off, or 0.43 without Cr on BN, which was 2.2 eV too low. Three more were stopped unfinished.", "properties": {"electron barrier": {"bar": "missed, with an error in a change of substrate of 0.63 eV, against a bar of 0.40 and 1.31 for predicting no change", "least_change_taken_as_resolved": "0.65 eV"}, "hole barrier": {"bar": "missed, with an error in a change of substrate of 0.80 eV, against a bar of 0.40 and 1.71 for predicting no change", "least_change_taken_as_resolved": "0.8 eV"}}, "failed": {"a barrier's change between two metals on one substrate": "an error of 0.44 eV, against a bar of 0.40 and 0.38 for predicting no change", "work of separation": "an error in a change of 1.04 J/m², against a bar of 0.45 and 0.54 for predicting no change"}}, "known_limit": "Against measurements of liquid metals on crystals with a gap, this method's works of separation did worse than predicting no change. They are those of ideal, clean faces, and can be many times the measured ones, above all on diamond, SiC and nitrides.", "warnings": ["Nothing tests how far the two crystals would react in time, or whether this interface could be grown. Other faces, endings or oxygen contents can give very different values."], "caution": "Some of these results are doubtful; see the notes after them.", "substrate": {"formula": "BiVO4", "space_group": "Pbcn", "lattice_lengths_A": [5.014, 11.925, 5.257], "face": "(010)", "cells_in_the_ending": 1, "outer_planes_before_relaxing": "O₂, BiV at 1.0 Å, O₂ at 1.9 Å, O₂ at 2.7 Å", "on_the_relaxed_bare_face": "each element's outermost atom lies at a depth of 0.0 Å for O, 0.9 Å for V and 1.0 Å for Bi", "hse06_gap_eV": 3.38, "r2scan_rvv10_gap_without_spin_orbit_coupling_eV": 2.7, "spin_orbit_coupling_included": true, "bare_ionisation_energy_eV": 8.1, "bare_electron_affinity_eV": 4.72}, "film": {"formula": "NbPd3", "space_group": "I4/mmm", "lattice_lengths_A": [3.896, 3.896, 7.995], "face": "(112)", "cells_in_the_ending": 1, "outer_planes_before_relaxing": "NbPd₃, NbPd₃ at 2.3 Å", "on_the_relaxed_bare_face": "each element's outermost atom lies at a depth of 0.0 Å for Pd and 0.3 Å for Nb", "note": "The lattice lengths are the unstrained crystal's, and the bare levels the strained film's.", "bare_work_function_eV": 4.96}, "fit": "1 cell of NbPd₃(112) on 1 of BiVO₄(010), with [11-1] along [100], in 26.4 Å² and 72 atoms; the film is strained by +3.3% and −4.6% in the plane and +0.7% along its normal", "values": {"electron_barrier_eV": 0.54, "hole_barrier_eV": 2.85, "work_of_separation_J_per_m2": 1.7, "shortest_distance_across_A": 1.91, "interface_dipole_eV": -0.29}, "standard_errors": {}, "definitions": {"electron_barrier_eV": "The substrate's conduction edge less the Fermi level.", "hole_barrier_eV": "The Fermi level less the substrate's valence edge.", "work_of_separation_J_per_m2": "The energy to part the interface into two relaxed slabs, with the film still strained.", "shortest_distance_across_A": "The shortest distance between an atom of the substrate and one of the film.", "interface_dipole_eV": "How far joining raises the film's levels against the substrate's, from where a common vacuum level puts them."}, "search": ["the learned potential PET-MAD, with D3's dispersion, relaxed 32 placings, and has a work of separation of 1.82 J/m² for this one", "BiVO₄ ends, before relaxing and in one cell of its face, in O₂, BiV at 1.0 Å, O₂ at 1.9 Å, O₂ at 2.7 Å", "NbPd₃ ends, before relaxing and in one cell of its face, in NbPd₃, NbPd₃ at 2.3 Å"], "other_endings": [], "bonding": "shortest distance across 1.91 Å (Nb–O, the film's atom first); contacts within 1.17 times their covalent radii and 0.7 Å of both atoms' shortest: Nb–O 3.8 per nm² at 1.91 Å, Pd–O 3.8 per nm² at 2.35 Å, Pd–Bi 7.6 per nm² at 2.93–3.14 Å", "structure": {"cell_A": [[5.014, 0.0, 0.0], [0.0, 5.257, 0.0], [0.0, 0.0, 50.4]], "symbols": "O O Bi V O O O O V Bi O O O O Bi V O O O O V Bi O O O O Bi V O O O O V Bi O O O O Bi V O O O O V Bi O O Nb Pd Pd Pd Nb Pd Pd Pd Nb Pd Pd Pd Nb Pd Pd Pd Nb Pd Pd Pd Nb Pd Pd Pd", "substrate_atoms": 48, "positions_from_the_learned_potential_A": [[3.27, 0.2, 7.26], [1.74, 2.43, 7.26], [0.0, 3.94, 8.23], [2.51, 1.31, 8.21], [3.79, 2.21, 9.13], [1.23, 0.42, 9.13], [1.2, 3.08, 9.98], [3.82, 4.8, 9.97], [2.51, 3.94, 10.82], [5.01, 1.32, 10.92], [1.79, 5.05, 11.85], [3.22, 2.84, 11.85], [0.74, 2.41, 13.2], [4.28, 0.21, 13.2], [2.51, 3.94, 14.1], [0.0, 1.31, 14.25], [1.28, 0.44, 15.11], [3.74, 2.19, 15.11], [3.74, 4.82, 15.92], [1.28, 3.07, 15.92], [0.0, 3.94, 16.77], [2.51, 1.31, 16.93], [4.28, 2.84, 17.82], [0.74, 5.04, 17.82], [3.24, 0.21, 19.17], [1.77, 2.41, 19.17], [0.0, 3.94, 20.06], [2.51, 1.31, 20.21], [3.79, 2.19, 21.07], [1.23, 0.44, 21.07], [1.23, 3.07, 21.88], [3.79, 4.82, 21.88], [2.51, 3.94, 22.74], [0.0, 1.31, 22.89], [1.77, 5.04, 23.78], [3.24, 2.84, 23.78], [0.79, 2.38, 25.18], [4.23, 0.23, 25.16], [2.5, 3.94, 25.96], [4.99, 1.31, 26.2], [1.18, 0.37, 27.1], [3.75, 2.24, 27.03], [3.7, 4.85, 27.86], [1.28, 3.07, 27.89], [0.06, 4.09, 28.62], [2.51, 1.37, 28.89], [4.31, 2.99, 29.81], [0.77, 5.2, 29.68], [1.28, 0.54, 42.89], [1.25, 3.17, 43.14], [3.73, 1.86, 43.04], [3.73, 4.47, 43.04], [2.81, 3.16, 40.87], [2.85, 0.54, 40.78], [0.32, 4.48, 40.77], [0.32, 1.85, 40.77], [4.4, 0.54, 38.52], [4.4, 3.16, 38.51], [1.89, 1.85, 38.52], [1.89, 4.48, 38.52], [0.92, 3.16, 36.28], [0.94, 0.54, 36.26], [3.44, 4.48, 36.25], [3.43, 1.85, 36.25], [2.55, 0.53, 33.94], [2.48, 3.17, 33.99], [5.01, 1.84, 34.0], [5.01, 4.46, 34.0], [4.05, 3.13, 31.75], [4.06, 0.5, 31.71], [1.61, 4.46, 31.74], [1.61, 1.83, 31.76]], "relaxed_positions_A": [[3.27, 0.2, 7.26], [1.74, 2.43, 7.26], [0.0, 3.94, 8.23], [2.51, 1.31, 8.21], [3.79, 2.21, 9.13], [1.23, 0.42, 9.13], [1.2, 3.08, 9.98], [3.82, 4.8, 9.97], [2.51, 3.94, 10.82], [5.01, 1.32, 10.92], [1.79, 5.05, 11.85], [3.22, 2.84, 11.85], [0.74, 2.41, 13.2], [4.28, 0.21, 13.2], [2.51, 3.94, 14.1], [0.0, 1.31, 14.25], [1.28, 0.44, 15.11], [3.74, 2.19, 15.11], [3.74, 4.82, 15.92], [1.28, 3.07, 15.92], [0.0, 3.94, 16.77], [2.51, 1.31, 16.93], [4.28, 2.84, 17.82], [0.74, 5.04, 17.82], [3.24, 0.21, 19.17], [1.77, 2.41, 19.17], [0.0, 3.94, 20.06], [2.51, 1.31, 20.21], [3.79, 2.19, 21.07], [1.23, 0.44, 21.07], [1.23, 3.07, 21.88], [3.79, 4.82, 21.88], [2.51, 3.94, 22.74], [0.0, 1.31, 22.89], [1.77, 5.04, 23.78], [3.24, 2.84, 23.78], [0.82, 2.3, 25.17], [4.19, 0.23, 25.11], [2.48, 3.87, 26.03], [4.97, 1.25, 26.18], [1.08, 0.23, 27.1], [3.77, 2.22, 27.01], [3.65, 4.81, 27.88], [1.3, 3.02, 27.91], [0.1, 4.13, 28.55], [2.53, 1.33, 29.03], [4.35, 3.02, 29.82], [0.81, 5.24, 29.65], [1.27, 0.58, 42.89], [1.25, 3.21, 43.14], [3.72, 1.91, 43.04], [3.72, 4.52, 43.04], [2.8, 3.21, 40.86], [2.84, 0.58, 40.78], [0.31, 4.52, 40.77], [0.31, 1.9, 40.77], [4.39, 0.58, 38.51], [4.39, 3.21, 38.51], [1.89, 1.9, 38.51], [1.89, 4.52, 38.51], [0.93, 3.21, 36.27], [0.96, 0.58, 36.23], [3.45, 4.53, 36.25], [3.45, 1.9, 36.24], [2.58, 0.59, 33.93], [2.48, 3.23, 34.02], [5.02, 1.9, 33.97], [5.02, 4.52, 33.97], [4.07, 3.21, 31.7], [4.08, 0.57, 31.66], [1.63, 4.54, 31.73], [1.64, 1.91, 31.77]], "largest_force_eV_per_A": 0.036}, "notes_on_the_results": {"warnings": ["The comparison with measurements had no search of the whole zone, and took every spin–orbit shift from r²SCAN, so it doesn't test how the edges of BiVO₄ are found here."]}, "run_times": ["structure search with the learned potential PET-MAD and D3 (72 atoms): 178 s on 16 vCPUs (AMD EPYC).", "r²SCAN+rVV10 potentials and edges of a bulk crystal in our DFT code (24 atoms): 9 s on 16 vCPUs (AMD EPYC).", "HSE06 band edges of a bulk crystal in our DFT code (24 atoms): 12 s on 60 vCPUs (AMD EPYC).", "r²SCAN+rVV10 relaxation of a slab in our DFT code, 3 runs (24 to 72 atoms): 42 to 228 s each on 16 vCPUs (AMD EPYC).", "r²SCAN+rVV10 single point of a slab in our DFT code, 3 runs (24 to 72 atoms): 17 to 112 s each on 16 vCPUs (AMD EPYC).", "HSE06 band edges of BiVO₄, at listed points and over the zone, in our DFT code (24 atoms): 27 s on 16 vCPUs (AMD EPYC).", "HSE06 band edges of BiVO₄ over the zone, without and with spin–orbit coupling, each started from r²SCAN, in our DFT code (24 atoms): 334 s on 16 vCPUs (Intel Xeon)."]}